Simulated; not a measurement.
{"material": "P6₃/mmc Zn(0001) on I-42d CuGaSe₂(101)", "family": "metals on semiconductors and insulators", "design": {"substrate": "CuGaSe2", "film": "Zn", "fit": 1}, "method": "One abrupt interface between two stoichiometric slabs in vacuum, at 0 K, with the film strained to the substrate. Indices are on the axes of each space group's standard setting. Each crystal was relaxed beforehand in r²SCAN+rVV10 in VASP. The learned potential PET-MAD ranked its faces and endings, and with D3 chose the arrangement, and but for magnetic metals and some other magnets set the film's thinning and inner displacements and each slab's far face, which DFT holds as they are. r²SCAN+rVV10 in our DFT code (PAW, 480 eV, dipole correction) relaxed up to 6 Å on each side of the interface, and the same atoms of each slab alone, for up to three pairs of endings. The values are those of the pair with the highest work of separation less the cost of its two cuts, which is the potential's less what the bare slabs gain in DFT. Band edges are those of the unstrained bulk crystals in HSE06, plus any spin–orbit shift from r²SCAN in VASP, lined up by the atoms' potentials in each slab's middle, and followed to the interface along any field there.", "check_against_measurements": {"summary": "The barriers were compared with published measurements on 249 pairs, whatever face was measured and with a pair's two barriers related by its measured gap, and were 0.45 eV off for electrons and 0.53 for holes (root mean square), with the largest misses on wide gaps. Their differences between two substrates under one metal beat predicting none, though for electrons only narrowly without the gaps of over 5 eV, but those between two metals on one substrate didn't: they were 0.44 eV off against 0.38, though 70% of those measured at 0.2 eV or more had the right sign. The works were compared with those of 62 pairs, mostly from liquid drops on ceramics or glass and then raised by 28% (the median by which the solid metals' calculated surface energies exceed their liquids' measured surface tensions), and were 0.76 J/m² too high on average, most of all on nitrides, SiC and diamond, and their differences were worse than predicting none (1.04 against 0.54 J/m²). The dipole is unchecked. Where two metals' barriers were calculated to differ by 0.65 eV or more, the measured difference was typically a third of that, so a ranking of metals is the calculation's, and may not hold in real contacts. The 25 electron barriers that were calculated at 0.6 eV or less, with 1.5 eV or more for holes, were 0.5 eV too low on average. About a fifth of the library was added after this comparison: most of its magnets, ordered alloys and semimetals, every crystal of over 24 atoms, and those with Pr, Nd or a noble gas. Eleven electron barriers with those metals, seven of them Cr's, were then 0.77 eV off, or 0.43 without Cr on BN, which was 2.2 eV too low. Three more were stopped unfinished.", "properties": {"electron barrier": {"bar": "missed, with an error in a change of substrate of 0.63 eV, against a bar of 0.40 and 1.31 for predicting no change", "least_change_taken_as_resolved": "0.65 eV"}, "hole barrier": {"bar": "missed, with an error in a change of substrate of 0.80 eV, against a bar of 0.40 and 1.71 for predicting no change", "least_change_taken_as_resolved": "0.8 eV"}}, "failed": {"a barrier's change between two metals on one substrate": "an error of 0.44 eV, against a bar of 0.40 and 0.38 for predicting no change", "work of separation": "an error in a change of 1.04 J/m², against a bar of 0.45 and 0.54 for predicting no change"}}, "warnings": ["Nothing tests how far the two crystals would react in time, or whether this interface could be grown. Other faces, endings or oxygen contents can give very different values."], "caution": "Some of these results are doubtful; see the notes after them.", "substrate": {"formula": "CuGaSe2", "space_group": "I-42d", "lattice_lengths_A": [5.594, 5.594, 11.04], "face": "(101)", "cells_in_the_ending": 1, "outer_planes_before_relaxing": "Cu, Se at 0.6 Å, Cu at 1.2 Å, Se at 1.9 Å", "on_the_relaxed_bare_face": "each element's outermost atom lies at a depth of 0.0 Å for Se, 0.6 Å for Cu and 2.1 Å for Ga", "hse06_gap_eV": 1.36, "r2scan_rvv10_gap_without_spin_orbit_coupling_eV": 0.59, "spin_orbit_coupling_included": true, "bare_ionisation_energy_eV": 5.54, "bare_electron_affinity_eV": 4.18}, "film": {"formula": "Zn", "space_group": "P6_3/mmc", "lattice_lengths_A": [2.628, 2.628, 4.727], "face": "(0001)", "cells_in_the_ending": 1, "outer_planes_before_relaxing": "Zn, Zn at 2.4 Å", "note": "The lattice lengths are the unstrained crystal's, and the bare levels the strained film's.", "bare_work_function_eV": 4.15}, "fit": "12 cells of Zn(0001) on 2 of CuGaSe₂(101), with [5-4-10] along [11-1], in 69.2 Å² and 140 atoms; the film is strained by −0.5% and −3.1% in the plane and +4.0% along its normal", "values": {"electron_barrier_eV": 0.4, "hole_barrier_eV": 0.97, "work_of_separation_J_per_m2": 0.65, "shortest_distance_across_A": 2.41, "interface_dipole_eV": -0.42}, "standard_errors": {}, "definitions": {"electron_barrier_eV": "The substrate's conduction edge less the Fermi level.", "hole_barrier_eV": "The Fermi level less the substrate's valence edge.", "work_of_separation_J_per_m2": "The energy to part the interface into two relaxed slabs, with the film still strained.", "shortest_distance_across_A": "The shortest distance between an atom of the substrate and one of the film.", "interface_dipole_eV": "How far joining raises the film's levels against the substrate's, from where a common vacuum level puts them."}, "search": ["the learned potential PET-MAD, with D3's dispersion, relaxed 32 placings of 2 pairs of endings, and has a work of separation of 0.86 J/m² for this one", "CuGaSe₂ ends, before relaxing and in one cell of its face, in Cu, Se at 0.6 Å, Cu at 1.2 Å, Se at 1.9 Å", "Zn ends, before relaxing and in one cell of its face, in Zn, Zn at 2.4 Å"], "other_endings": ["in the same DFT with CuGaSe₂ ending in Se, Ga at 0.6 Å, Se at 1.3 Å, Ga at 1.9 Å, which ranks 0.11 J/m² behind: electron barrier 0.76 eV, hole barrier 0.61 eV, dipole −0.89 eV and work of separation 0.55 J/m², with a bare ionisation energy of 5.65 eV for CuGaSe₂ and Zn–Ga nearest across (its joined cell's furthest atom, of Zn, moved 0.71 Å)"], "bonding": "shortest distance across 2.41 Å (Zn–Cu, the film's atom first); contacts within 1.17 times their covalent radii and 0.7 Å of both atoms' shortest: Zn–Cu 15.9 per nm² at 2.41–2.91 Å, Zn–Se 2.9 per nm² at 2.56–2.64 Å", "structure": {"cell_A": [[-2.797, 6.188, 0.0], [-8.391, -6.188, 0.0], [0.0, 0.0, 50.4]], "symbols": "Se Ga Se Ga Se Cu Se Cu Se Ga Se Ga Se Cu Se Cu Se Ga Se Ga Se Cu Se Cu Se Ga Se Ga Se Cu Se Cu Se Ga Se Ga Se Cu Se Cu Se Ga Se Ga Se Cu Se Cu Se Ga Se Ga Se Cu Se Cu Se Ga Se Ga Se Cu Se Cu Se Ga Se Ga Se Cu Se Cu Se Ga Se Ga Se Cu Se Cu Zn Zn Zn Zn Zn Zn Zn Zn Zn Zn Zn Zn Zn Zn Zn Zn Zn Zn Zn Zn Zn Zn Zn Zn Zn Zn Zn Zn Zn Zn Zn Zn Zn Zn Zn Zn Zn Zn Zn Zn Zn Zn Zn Zn Zn Zn Zn Zn Zn Zn Zn Zn Zn Zn Zn Zn Zn Zn Zn Zn", "substrate_atoms": 80, "positions_from_the_learned_potential_A": [[-9.77, -0.88, 7.32], [-3.19, 0.84, 8.51], [-4.28, 2.91, 8.33], [-2.81, 4.66, 9.1], [-1.31, 0.42, 9.88], [-8.28, -3.85, 10.32], [-9.79, -2.08, 11.02], [-8.42, -0.21, 11.64], [-4.2, 1.67, 12.25], [-2.8, 3.53, 12.9], [-7.01, -0.8, 13.52], [-8.39, -5.12, 14.14], [-1.4, 2.94, 14.79], [-8.39, -1.4, 15.39], [-4.17, 0.47, 16.01], [-2.8, 2.33, 16.64], [-6.99, -2.01, 17.24], [-2.8, 6.06, 17.89], [-1.42, 1.73, 18.51], [-8.39, -2.6, 19.13], [-9.79, -0.72, 19.78], [-2.8, 1.13, 20.38], [-4.17, 2.99, 21.0], [-2.8, 4.86, 21.63], [-1.4, 0.52, 22.23], [-8.39, -3.79, 22.88], [-9.81, -1.93, 23.5], [-8.39, -0.07, 24.12], [-4.2, 1.81, 24.77], [-2.8, 3.66, 25.37], [-6.97, -0.67, 25.99], [-8.38, -5.01, 26.62], [-1.41, 3.03, 27.2], [-8.38, -1.32, 27.84], [-4.22, 0.55, 28.65], [-2.8, 2.47, 29.1], [-6.83, -1.85, 29.67], [-5.26, -0.26, 30.82], [-1.29, 2.02, 30.88], [-8.0, -2.57, 31.6], [-4.18, -0.88, 7.32], [-8.78, 0.84, 8.51], [-7.08, -3.27, 8.33], [-5.61, -1.53, 9.1], [-6.91, 0.42, 9.88], [-5.48, 2.34, 10.32], [-4.19, -2.08, 11.02], [-2.83, -0.21, 11.64], [-7.0, -4.52, 12.25], [-5.59, -2.66, 12.9], [-1.42, -0.8, 13.52], [-5.59, 1.06, 14.14], [-6.99, 2.94, 14.79], [-2.8, -1.4, 15.39], [-9.77, 0.47, 16.01], [-5.59, -3.86, 16.64], [-4.2, 4.18, 17.24], [-5.59, -0.13, 17.89], [-7.01, 1.73, 18.51], [-5.59, 3.59, 19.13], [-4.2, -0.72, 19.78], [-8.39, 1.13, 20.38], [-6.97, -3.19, 21.0], [-5.59, -1.33, 21.63], [-6.99, 0.52, 22.23], [-5.59, 2.4, 22.88], [-4.22, -1.93, 23.5], [-2.8, -0.07, 24.12], [-6.99, -4.38, 24.77], [-5.59, -2.53, 25.37], [-1.38, -0.67, 25.99], [-5.51, 1.13, 26.68], [-6.93, 3.03, 27.14], [-2.81, -1.25, 27.85], [-9.77, 0.55, 28.46], [-5.51, -3.78, 29.0], [-4.27, 4.32, 29.8], [-0.26, 0.11, 30.01], [-6.93, 1.72, 30.82], [-3.44, -2.19, 31.3], [-10.65, -0.05, 43.08], [-7.22, -4.88, 40.63], [-10.65, -0.07, 38.25], [-7.23, -4.89, 36.01], [-10.5, -0.04, 33.33], [-4.36, 4.59, 43.08], [-0.93, -0.24, 40.63], [-4.35, 4.57, 38.25], [-0.93, -0.25, 35.86], [-4.19, 4.63, 32.93], [-1.79, 0.98, 43.08], [-1.16, 2.34, 40.63], [-1.79, 0.96, 38.25], [-1.21, 2.33, 35.52], [-1.65, 0.95, 33.27], [-2.02, 3.56, 43.08], [-9.79, -1.27, 40.63], [-2.02, 3.54, 38.25], [-9.8, -1.27, 35.74], [-1.82, 3.62, 33.15], [-6.45, 3.04, 43.08], [-3.03, -1.79, 40.63], [-6.45, 3.03, 38.25], [-3.04, -1.78, 35.92], [-6.25, 3.16, 33.6], [-3.89, -0.57, 43.08], [-3.26, 0.79, 40.63], [-3.89, -0.58, 38.25], [-3.26, 0.73, 35.66], [-3.74, -0.35, 32.81], [-4.12, 2.01, 43.08], [-3.49, 3.37, 40.63], [-4.12, 2.0, 38.25], [-3.5, 3.37, 35.96], [-3.95, 2.13, 33.51], [-8.55, 1.5, 43.08], [-5.13, -3.34, 40.63], [-8.55, 1.48, 38.25], [-5.26, -3.34, 35.28], [-8.43, 1.45, 32.82], [-5.99, -2.11, 43.08], [-5.36, -0.76, 40.63], [-5.99, -2.13, 38.25], [-5.35, -0.79, 35.85], [-5.78, -1.99, 32.77], [-6.22, 0.47, 43.08], [-5.59, 1.82, 40.63], [-6.22, 0.45, 38.25], [-5.61, 1.83, 35.88], [-6.04, 0.52, 33.54], [-8.08, -3.66, 43.08], [-7.46, -2.31, 40.63], [-8.08, -3.68, 38.25], [-7.47, -2.29, 36.01], [-7.74, -3.67, 33.73], [-8.32, -1.08, 43.08], [-7.69, 0.27, 40.63], [-8.32, -1.1, 38.25], [-7.69, 0.31, 35.82], [-8.14, -1.01, 33.54]], "relaxed_positions_A": [[-9.77, -0.88, 7.32], [-3.19, 0.84, 8.51], [-4.28, 2.91, 8.33], [-2.81, 4.66, 9.1], [-1.31, 0.42, 9.88], [-8.28, -3.85, 10.32], [-9.79, -2.08, 11.02], [-8.42, -0.21, 11.64], [-4.2, 1.67, 12.25], [-2.8, 3.53, 12.9], [-7.01, -0.8, 13.52], [-8.39, -5.12, 14.14], [-1.4, 2.94, 14.79], [-8.39, -1.4, 15.39], [-4.17, 0.47, 16.01], [-2.8, 2.33, 16.64], [-6.99, -2.01, 17.24], [-2.8, 6.06, 17.89], [-1.42, 1.73, 18.51], [-8.39, -2.6, 19.13], [-9.79, -0.72, 19.78], [-2.8, 1.13, 20.38], [-4.17, 2.99, 21.0], [-2.8, 4.86, 21.63], [-1.4, 0.52, 22.23], [-8.39, -3.79, 22.88], [-9.81, -1.93, 23.5], [-8.39, -0.07, 24.12], [-4.2, 1.81, 24.77], [-2.8, 3.66, 25.37], [-6.97, -0.67, 25.99], [-8.39, -5.0, 26.62], [-1.42, 3.04, 27.19], [-8.37, -1.32, 27.85], [-4.24, 0.57, 28.63], [-2.81, 2.48, 29.12], [-6.83, -1.84, 29.67], [-5.25, -0.3, 30.85], [-1.28, 2.01, 30.89], [-8.02, -2.56, 31.59], [-4.18, -0.88, 7.32], [-8.78, 0.84, 8.51], [-7.08, -3.27, 8.33], [-5.61, -1.53, 9.1], [-6.91, 0.42, 9.88], [-5.48, 2.34, 10.32], [-4.19, -2.08, 11.02], [-2.83, -0.21, 11.64], [-7.0, -4.52, 12.25], [-5.59, -2.66, 12.9], [-1.42, -0.8, 13.52], [-5.59, 1.06, 14.14], [-6.99, 2.94, 14.79], [-2.8, -1.4, 15.39], [-9.77, 0.47, 16.01], [-5.59, -3.86, 16.64], [-4.2, 4.18, 17.24], [-5.59, -0.13, 17.89], [-7.01, 1.73, 18.51], [-5.59, 3.59, 19.13], [-4.2, -0.72, 19.78], [-8.39, 1.13, 20.38], [-6.97, -3.19, 21.0], [-5.59, -1.33, 21.63], [-6.99, 0.52, 22.23], [-5.59, 2.4, 22.88], [-4.22, -1.93, 23.5], [-2.8, -0.07, 24.12], [-6.99, -4.38, 24.77], [-5.59, -2.53, 25.37], [-1.38, -0.67, 25.99], [-5.53, 1.15, 26.68], [-6.94, 3.05, 27.14], [-2.82, -1.23, 27.86], [-9.77, 0.56, 28.45], [-5.51, -3.79, 29.02], [-4.29, 4.32, 29.82], [-0.25, 0.1, 30.0], [-6.94, 1.71, 30.84], [-3.48, -2.18, 31.28], [-10.61, -0.04, 43.09], [-7.18, -4.88, 40.64], [-10.61, -0.06, 38.26], [-7.19, -4.89, 35.99], [-10.52, -0.06, 33.3], [-4.31, 4.6, 43.09], [-0.89, -0.24, 40.64], [-4.31, 4.58, 38.26], [-0.9, -0.24, 35.78], [-4.24, 4.61, 33.12], [-1.75, 0.99, 43.09], [-1.12, 2.34, 40.64], [-1.75, 0.97, 38.26], [-1.17, 2.34, 35.61], [-1.69, 0.96, 33.28], [-1.98, 3.57, 43.09], [-9.75, -1.27, 40.64], [-1.98, 3.55, 38.26], [-9.76, -1.26, 35.82], [-1.86, 3.59, 33.27], [-6.41, 3.05, 43.09], [-2.99, -1.78, 40.64], [-6.41, 3.03, 38.26], [-3.02, -1.77, 35.88], [-6.3, 3.1, 33.57], [-3.85, -0.56, 43.09], [-3.22, 0.8, 40.64], [-3.85, -0.58, 38.26], [-3.24, 0.78, 35.83], [-3.78, -0.39, 32.88], [-4.08, 2.02, 43.09], [-3.45, 3.37, 40.64], [-4.08, 2.0, 38.26], [-3.47, 3.39, 35.9], [-3.99, 2.06, 33.52], [-8.51, 1.5, 43.09], [-5.08, -3.33, 40.64], [-8.51, 1.49, 38.26], [-5.2, -3.34, 35.38], [-8.42, 1.47, 32.91], [-5.95, -2.11, 43.09], [-5.32, -0.75, 40.64], [-5.95, -2.12, 38.26], [-5.31, -0.79, 35.69], [-5.82, -2.01, 32.86], [-6.18, 0.47, 43.09], [-5.55, 1.83, 40.64], [-6.18, 0.45, 38.26], [-5.58, 1.84, 35.88], [-6.09, 0.5, 33.52], [-8.04, -3.65, 43.09], [-7.42, -2.3, 40.64], [-8.04, -3.67, 38.26], [-7.42, -2.28, 35.99], [-7.8, -3.7, 33.7], [-8.28, -1.07, 43.09], [-7.65, 0.28, 40.64], [-8.28, -1.09, 38.26], [-7.65, 0.31, 35.84], [-8.17, -1.03, 33.55]], "largest_force_eV_per_A": 0.019}, "notes_on_the_results": {"known_limit": "Against measurements of liquid metals on crystals with a gap, this method's works of separation did worse than predicting no change. They are those of ideal, clean faces, and can be many times the measured ones, above all on diamond, SiC and nitrides. Our DFT code often warns that a k-mesh, which is shifted off Γ, lacks the crystal's symmetry. For 107 bulk crystals with that warning, the HSE06 gaps were within 0.1 eV of VASP's. Its effect on the slabs is untested. "}, "run_times": ["structure search with the learned potential PET-MAD and D3 (140 atoms): 207 s on 16 vCPUs (Intel Xeon).", "r²SCAN+rVV10 potentials and edges of a bulk crystal in our DFT code (8 atoms): 7 s on 16 vCPUs (AMD EPYC).", "HSE06 band edges of a bulk crystal in our DFT code (8 atoms): 14 s on 16 vCPUs (AMD EPYC).", "r²SCAN+rVV10 relaxation of a slab in our DFT code, 5 runs (60 to 140 atoms): 77 to 871 s each on 16 vCPUs (Intel Xeon).", "r²SCAN+rVV10 single point of a slab in our DFT code, 2 runs (140 atoms): 221 to 281 s each on 60 vCPUs (AMD EPYC).", "r²SCAN+rVV10 single point of a slab in our DFT code, 3 runs (60 to 80 atoms): 144 to 445 s each on 16 vCPUs (Intel Xeon)."]}